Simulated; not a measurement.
{"formula": "Cs2Pb2Ti2O7", "space_group": "P-3m1", "property": "Bader charges", "method": {"name": "r²SCAN, with Bader's analysis of the density", "program": "our DFT code", "known_error": "In our tests on over 100 crystals, our DFT code's and VASP's mean charges of an element differed by 0.01 e in the median, and by about 0.3 e at most, in perchlorates, where our DFT code's match a calculation with all the electrons."}, "notes": ["A Bader charge is not an oxidation state: in a salt it's usually smaller, and in an alloy it also counts how the atoms share the space.", "Our own script averages the atoms' charges, and gives any maximum of the density on a bond between two like atoms of a non-metal or metalloid to those atoms.", "The values leave out spin–orbit coupling.", "The remaining notes are on the crystal's structure and ground state.", "In a wide-gap oxide of Ti, V, Nb, Ta, Mo or W, the gap in r²SCAN is typically 0 to 15% below the measured edge of absorption, by our tests.", "With spin–orbit coupling a gap in r²SCAN is usually too narrow, so it needn't be nearer the real one than the gap without."], "values": {"mean_charges_e": {"Cs": 0.87, "Pb": 1.25, "Ti": 2.22, "O": -1.24}, "mean_basin_volumes_Å3": {"Cs": 34.2, "Pb": 31.2, "Ti": 8.7, "O": 18.4}}, "structure": {"cell": {"a": 6.086, "c": 8.642}, "sites": [["Cs", "2d", "1/3", "2/3", 0.4082], ["Pb", "2d", "1/3", "2/3", 0.8685], ["Ti", "2c", 0, 0, 0.2132], ["O", "1a", 0, 0, 0], ["O", "6i", 0.163, 0.837, 0.7208]], "relaxed_in": "r²SCAN", "starting_structure": "a guess, made by putting other elements into another crystal's structure, and relaxing or resizing it with learned potentials"}, "ground_state": {"method": "r²SCAN", "program": "our DFT code", "energy_above_hull_meV_per_atom": 0, "magnetic_order": "none"}, "run_times": {"this_property": ["Our DFT code, r²SCAN single point with Bader charges (13 atoms, 144 k-points): 27 s on 4 vCPUs (Intel Xeon)."]}}